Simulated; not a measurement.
{"property": "ideal tensile strength", "host": "Cu", "host_structure": "fcc", "load": "tension along [1 1 0]", "guest": "P on 1 of 16 Cu sites", "cell": "Cu15P", "series": ["The ideal strength of fcc Cu in tension along [1 1 0], with a guest on 1 of 16 Cu sites", "The ideal strength of fcc Cu in tension along [1 1 0], by its share of P on Cu sites"], "definition": "The crystal is stretched along [1 1 0], which is z, with its atoms and the other five stresses relaxed. The x axis is along [0 0 1]. The guests form an ordered, neutral superlattice, whether or not so much would dissolve. Its planes of guests can set the peak, so a random solution's strength may be quite different. The ideal strength is the first peak of the true stress against the engineering strain, along a path that keeps the cell's periodicity and the symmetry that the load leaves. It is an upper bound for a crystal with no defects, and real ones usually fail far below it.", "method": "r²SCAN, PBEsol and RPBE each relaxed the crystal and followed its own path, in VASP 6.6.1 (a patched build), in a cell of 16 atoms with 729 k-points and Methfessel–Paxton smearing of 0.5 eV. All values are from plane waves to 600 eV and the PAW datasets Cu_GW and P_h. Stresses were corrected for the basis's Pulay stress. An optimiser of ours relaxed whatever the load's symmetry leaves free, until what was left should change the stress by about 1% or 0.02 GPa, though a point, even the peak, can be some 6% high where the crystal is about to give way. The highest point was then nudged, within that symmetry, and relaxed again more tightly. A fall of under 2% or 0.12 GPa isn't counted as a peak. The peak is the highest calculated point, so its strain can be off by half a step, and its stress can be about 2% low. The runs had no spin. With no load, the cell was also relaxed from a shake, which found nothing over 0.015 eV lower. The pure host's path, on its own usual k-mesh, was tested near its highest stress, and further back if it was unstable there. The test took the phonons by finite displacements (Phonopy), at the 32 wavevectors of a supercell of 32 atoms with 288 k-points, and long waves in every direction from the elastic constants under that stress. It misses instabilities at other wavevectors, and any that has healed by that strain. Wavevectors are in the conventional cell's reciprocal vectors. There is no spin–orbit coupling, zero-point motion or temperature.", "known_errors": "Values of this sort haven't been checked against measurements. In a sample of cases, a finer k-mesh with less smearing moved most peaks by under 1%, but several metals' by up to 7%. Where a curve pauses, the mesh can also decide whether that pause counts as the first peak, and so change the value severalfold. Single points in a second code, our DFT code, on the same structures gave most peak stresses within 2%, and all over 1 GPa within 6%. A metal's first slope is less certain than its peak. In tests of a metal with a guest, the finer mesh moved changes from the pure host of under 20% by up to 2 percentage points, so a smaller change means little.", "peak_stress_GPa": {"r2SCAN": 4.56, "PBEsol": 4.72, "RPBE": 3.65}, "agreement": "The methods span 1.07 GPa, or 25% of their mean size.", "strain_at_the_peak_percent": {"r2SCAN": 7.5, "PBEsol": 7.5, "RPBE": 7.5}, "how_the_path_ends": {"r2SCAN, PBEsol and RPBE": "The stress passes through a smooth peak."}, "earlier_instability": "Whether a distortion that the path forbids sets in earlier wasn't tested. In r²SCAN, in the pure host, no tested phonon or long wave is clearly unstable at a strain of 6.2%, where the stress is 98% of its highest.", "pure_host_peak_stress_on_the_same_k_points_GPa": {"r2SCAN": 5.43, "PBEsol": 5.67, "RPBE": 4.43}, "change_from_the_pure_host_percent": {"r2SCAN": -16.1, "PBEsol": -16.9, "RPBE": -17.5}, "agreement_on_the_change": "The methods agree on the sign. They span 1.4 percentage points, or 8% of their mean size.", "unstrained_crystal": {"space_group": "Im-3m (229)", "conventional_cell_to_which_the_indices_refer_as_a_mean_over_the_supercell": {"r2SCAN": {"a_ang": 3.58}, "PBEsol": {"a_ang": 3.568}, "RPBE": {"a_ang": 3.675}}, "volume_that_the_guest_adds_good_to_about_1_r2SCAN_ang3": 1.0, "structure_r2SCAN": {"cell_ang": [[3.58, 0.0, 5.063], [3.58, -5.063, 0.0], [3.58, 5.063, 0.0]], "atoms_ang": ["Cu 1.791 1.266 1.266", "Cu 3.580 2.531 2.531", "Cu 5.369 3.796 3.796", "Cu 1.791 -1.266 1.266", "Cu 3.580 0.000 2.530", "Cu 5.371 1.266 3.796", "Cu 3.580 2.530 0.000", "Cu 3.580 -2.531 2.531", "Cu 5.371 -1.266 3.796", "Cu 3.580 0.000 0.000", "Cu 5.369 1.266 1.266", "Cu 5.369 -3.796 3.796", "Cu 3.580 -2.530 0.000", "Cu 5.369 -1.266 1.266", "Cu 7.160 0.000 2.533", "P 0.000 0.000 0.000"]}}, "path_r2SCAN": {"columns": ["strain_percent", "stress_GPa", "energy_meV_per_atom", "volume_change_percent", "strain_along_x_percent", "strain_along_y_percent", "the_Cu–P_bond_that_stretches_most_ang"], "rows": ["0.0 | 0.01 | 0.0 | 0.0 | 0.0 | 0.0 | 2.533", "1.0 | 1.26 | 0.5 | 0.3 | -0.9 | 0.2 | 2.565", "2.5 | 2.76 | 2.7 | 0.7 | -2.2 | 0.4 | 2.616", "5.0 | 4.24 | 8.9 | 1.1 | -4.6 | 1.0 | 2.701", "6.2 | 4.53 | 12.7 | 1.3 | -5.9 | 1.3 | 2.742", "7.5 | 4.56 | 16.5 | 1.4 | -7.3 | 1.8 | 2.783", "8.8 | 4.46 | 20.3 | 1.4 | -8.8 | 2.3 | 2.821", "10.0 | 4.0 | 23.9 | 1.4 | -10.5 | 3.0 | 2.861"]}, "path_PBEsol_strain_percent_and_stress_GPa": "0.0 -0.01; 1.0 1.32; 2.5 2.84; 5.0 4.34; 6.2 4.63; 7.5 4.72; 8.1 4.63; 8.8 4.48; 10.0 4.08", "path_RPBE_strain_percent_and_stress_GPa": "0.0 0.02; 1.0 1.02; 2.5 2.21; 5.0 3.32; 6.2 3.58; 7.5 3.65; 8.8 3.51; 10.0 3.13", "at_the_highest_stress_r2SCAN": {"space_group": "Fmmm (69)", "stresses_xx_yy_zz_yz_xz_xy_GPa_tension_positive": [-0.01, -0.01, 4.56, 0.0, 0.0, 0.0], "bonds_in_the_cell_with_their_lengths_unstrained_and_here_ang": ["2 Cu–P: 2.53 to 2.78", "4 Cu–Cu: 2.53 to 2.74", "4 Cu–Cu: 2.53 to 2.72", "4 Cu–Cu: 2.53 to 2.71", "2 Cu–Cu: 2.53 to 2.66", "2 Cu–P: 2.53 to 2.60", "4 Cu–Cu: 2.53 to 2.59", "5 more sets", "24 Cu–Cu: 2.53 to 2.50", "8 Cu–P: 2.53 to 2.48", "8 Cu–Cu: 2.53 to 2.48"], "structure": {"cell_ang": [[3.318, 0.0, 5.443], [3.318, -5.152, 0.0], [3.318, 5.152, 0.0]], "atoms_ang": ["Cu 1.638 1.281 1.354", "Cu 3.318 2.576 2.721", "Cu 4.998 3.871 4.089", "Cu 1.638 -1.281 1.354", "Cu 3.318 0.000 2.660", "Cu 4.956 1.281 4.089", "Cu 3.318 2.551 0.000", "Cu 3.318 -2.576 2.721", "Cu 4.956 -1.281 4.089", "Cu 3.318 0.000 0.000", "Cu 4.998 1.281 1.354", "Cu 4.998 -3.871 4.089", "Cu 3.318 -2.551 0.000", "Cu 4.998 -1.281 1.354", "Cu 6.636 0.000 2.783", "P 0.000 0.000 0.000"]}}, "run_times": ["r²SCAN relaxation of the crystal, in VASP, 2 runs (1 atoms): 19 to 227 s each on 16 vCPUs (AMD EPYC).", "r²SCAN relaxations of the crystal with its guest, in VASP (16 atoms): 1,143 s on 32 vCPUs (Intel Xeon).", "r²SCAN relaxations along the path, in VASP, 4 runs (16 atoms): 1,305 to 2,417 s each on 32 vCPUs (AMD EPYC).", "r²SCAN relaxations along the path, in VASP, 3 runs (1 atoms): 494 to 1,448 s each on 16 vCPUs (AMD EPYC).", "r²SCAN phonons and stiffness of the unstrained crystal, in VASP (32 atoms): 7,975 s on 32 vCPUs (AMD EPYC).", "r²SCAN phonons and stiffness of the strained crystal, in VASP (32 atoms): 3,327 s on 32 vCPUs (AMD EPYC).", "PBEsol relaxation of the crystal, in VASP (16 atoms): 262 s on 32 vCPUs (AMD EPYC).", "PBEsol relaxations along the path, in VASP, 3 runs (16 atoms): 1,138 to 1,431 s each on 32 vCPUs (AMD EPYC, Intel Xeon).", "RPBE relaxation of the crystal, in VASP (16 atoms): 322 s on 32 vCPUs (AMD EPYC).", "RPBE relaxations along the path, in VASP, 4 runs (16 atoms): 985 to 1,879 s each on 32 vCPUs (AMD EPYC).", "PBEsol relaxation of the crystal, in VASP (1 atoms): 31 s on 16 vCPUs (AMD EPYC).", "PBEsol relaxations along the path, in VASP (1 atoms): 369 s on 16 vCPUs (AMD EPYC).", "RPBE relaxation of the crystal, in VASP (1 atoms): 19 s on 16 vCPUs (AMD EPYC).", "RPBE relaxations along the path, in VASP (1 atoms): 271 s on 16 vCPUs (AMD EPYC)."]}